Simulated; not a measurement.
{"material": "P4₂/nmc HgI₂(001) on Fddd Ag₂SeO₄(001)", "family": "junctions of semiconductors and insulators", "design": {"substrate": "Ag2SeO4", "film": "HgI2", "fit": 1}, "method": "One abrupt interface between two stoichiometric slabs in vacuum, at 0 K, with the film strained to the substrate. Indices are on the axes of each space group's standard setting. Each crystal was relaxed beforehand in r²SCAN+rVV10 in VASP. The learned potential PET-MAD ranked its faces and endings, and with D3 chose the arrangement, and but for magnetic metals and some other magnets set the film's thinning and inner displacements and each slab's far face, which DFT holds as they are. r²SCAN+rVV10 in our DFT code (PAW, 480 eV, dipole correction) relaxed up to 6 Å on each side of the interface, and the same atoms of each slab alone, for up to three pairs of endings. The values are those of the pair with the highest work of separation less the cost of its two cuts, which is the potential's less what the bare slabs gain in DFT. Band edges are those of the unstrained bulk crystals in HSE06, plus any spin–orbit shift from r²SCAN in VASP, lined up by the atoms' potentials in each slab's middle, and followed to the interface along any field there.", "check_against_measurements": {"summary": "The valence offsets were compared with published measurements on 103 pairs, whatever face was measured, and the conduction offsets on 40, many of them derived from measured gaps. They were 0.91 and 0.93 eV off (root mean square). Half of the valence offsets were within 0.38 eV, but 19 missed by over 1 eV, and the worst by 3.9 eV. Sorted afterwards, those with a face that is said to be made neutral by a partly filled plane, or with a warning of a field, did no better than predicting no change, and those with a gap of over 6 eV were about 1.2 eV off. The work and the dipole are unchecked. About a fifth of the library was added after this comparison: most of its magnets, ordered alloys and semimetals, every crystal of over 24 atoms, and those with Pr, Nd or a noble gas.", "properties": {"valence offset": {"bar": "missed, with a mean error in a change of 0.92 eV, against a bar of 0.35 and 1.76 for predicting no change", "least_change_taken_as_resolved": "0.95 eV"}, "conduction offset": {"bar": "missed, with a mean error in a change of 0.70 eV, against a bar of 0.35 and 1.42 for predicting no change", "least_change_taken_as_resolved": "0.95 eV"}}}, "known_limit": "Our DFT code often warns that a k-mesh, which is shifted off Γ, lacks the crystal's symmetry. For 107 bulk crystals with that warning, the HSE06 gaps were within 0.1 eV of VASP's. Its effect on the slabs is untested.", "warnings": ["Nothing tests how far the two crystals would react in time, or whether this interface could be grown. Other faces, endings or oxygen contents can give very different values."], "substrate": {"formula": "Ag2SeO4", "space_group": "Fddd", "lattice_lengths_A": [5.957, 10.39, 12.924], "face": "(001)", "cells_in_the_ending": 1, "outer_planes_before_relaxing": "O₂, Ag₂Se at 1.0 Å, O₂ at 1.9 Å", "on_the_relaxed_bare_face": "each element's outermost atom lies at a depth of 0.0 Å for O, 0.9 Å for Se and 1.0 Å for Ag", "hse06_gap_eV": 2.03, "r2scan_rvv10_gap_without_spin_orbit_coupling_eV": 0.72, "spin_orbit_coupling_included": true, "bare_ionisation_energy_eV": 7.26, "bare_electron_affinity_eV": 5.22}, "film": {"formula": "HgI2", "space_group": "P4_2/nmc", "lattice_lengths_A": [4.403, 4.403, 12.571], "face": "(001)", "cells_in_the_ending": 1, "outer_planes_before_relaxing": "I, Hg at 1.8 Å", "on_the_relaxed_bare_face": "each element's outermost atom lies at a depth of 0.0 Å for I and 1.8 Å for Hg", "note": "The lattice lengths are the unstrained crystal's, and the bare levels the strained film's.", "hse06_gap_eV": 1.77, "r2scan_rvv10_gap_without_spin_orbit_coupling_eV": 1.47, "spin_orbit_coupling_included": true, "bare_ionisation_energy_eV": 6.21, "bare_electron_affinity_eV": 4.44}, "fit": "5 cells of HgI₂(001) on 3 of Ag₂SeO₄(001), with [110] along [110], in 92.8 Å² and 207 atoms; the film is strained by −0.4% and −3.8% in the plane and +2.8% along its normal", "values": {"valence_offset_eV": 0.07, "conduction_offset_eV": -0.2, "work_of_separation_J_per_m2": 0.31, "shortest_distance_across_A": 3.09, "interface_dipole_eV": -0.98, "alignment": "between types I and II, as the two valence edges are nearly level"}, "standard_errors": {}, "definitions": {"valence_offset_eV": "The film's valence edge less the substrate's.", "conduction_offset_eV": "The film's conduction edge less the substrate's.", "work_of_separation_J_per_m2": "The energy to part the interface into two relaxed slabs, with the film still strained.", "shortest_distance_across_A": "The shortest distance between an atom of the substrate and one of the film.", "interface_dipole_eV": "How far joining raises the film's levels against the substrate's, from where a common vacuum level puts them."}, "search": ["the learned potential PET-MAD, with D3's dispersion, relaxed 32 placings, and has a work of separation of 0.27 J/m² for this one", "Ag₂SeO₄ ends, before relaxing and in one cell of its face, in O₂, Ag₂Se at 1.0 Å, O₂ at 1.9 Å", "HgI₂ ends, before relaxing and in one cell of its face, in I, Hg at 1.8 Å"], "other_endings": [], "bonding": "shortest distance across 3.09 Å (I–O, the film's atom first); contacts within 1.17 times their covalent radii and 0.7 Å of both atoms' shortest: I–Ag 5.4 per nm² at 3.14–3.29 Å", "structure": {"cell_A": [[2.979, 5.195, 0.0], [-14.893, 5.195, 0.0], [0.0, 0.0, 60.48]], "symbols": "O O Ag Ag Se O O O O Ag Ag Se O O O O Ag Ag Se O O O O Ag Ag Se O O O O Ag Ag Se O O O O Ag Ag Se O O O O Ag Ag Se O O O O Ag Ag Se O O O O Ag Ag Se O O O O Ag Ag Se O O O O Ag Ag Se O O O O Ag Ag Se O O O O Ag Ag Se O O O O Ag Ag Se O O O O Ag Ag Se O O O O Ag Ag Se O O O O Ag Ag Se O O O O Ag Ag Se O O O O Ag Ag Se O O O O Ag Ag Se O O O O Ag Ag Se O O I Hg I I Hg I I Hg I I Hg I I Hg I I Hg I I Hg I I Hg I I Hg I I Hg I I Hg I I Hg I I Hg I I Hg I I Hg I I Hg I I Hg I I Hg I I Hg I I Hg I", "substrate_atoms": 147, "positions_from_the_learned_potential_A": [[-9.88, 4.18, 7.17], [-8.0, 6.23, 7.18], [-8.86, 8.54, 8.17], [-6.03, 7.07, 8.17], [-8.94, 5.2, 8.07], [-3.96, 6.18, 9.02], [-10.94, 9.42, 9.01], [-6.5, 6.81, 10.5], [-8.39, 8.78, 10.5], [-10.48, 9.66, 11.36], [-4.42, 5.93, 11.36], [-7.45, 7.79, 11.44], [-9.49, 3.59, 12.38], [-8.38, 6.8, 12.38], [-9.87, 9.4, 13.7], [-5.02, 6.19, 13.7], [-8.94, 3.3, 14.66], [-8.94, 7.09, 14.66], [-5.96, 5.2, 14.66], [-6.89, 6.19, 15.61], [-10.98, 4.2, 15.61], [-9.49, 6.8, 16.93], [-8.38, 3.59, 16.93], [-10.43, 4.49, 17.89], [-7.45, 5.9, 17.89], [-10.43, 7.79, 17.89], [-9.49, 8.79, 18.84], [-5.4, 6.8, 18.84], [-9.87, 4.2, 20.16], [-8.0, 6.19, 20.16], [-8.94, 8.5, 21.12], [-5.96, 7.09, 21.12], [-8.94, 5.2, 21.12], [-3.91, 6.19, 22.08], [-10.98, 9.4, 22.08], [-6.51, 6.8, 23.39], [-8.38, 8.79, 23.39], [-10.45, 9.58, 24.34], [-4.43, 6.01, 24.34], [-7.45, 7.79, 24.35], [-9.46, 3.55, 25.29], [-8.41, 6.84, 25.3], [-10.13, 9.56, 26.65], [-4.81, 6.04, 26.62], [-8.87, 3.44, 27.68], [-9.03, 6.92, 27.71], [-5.95, 5.25, 27.52], [-6.79, 6.43, 28.33], [-11.13, 3.93, 28.34], [2.04, 4.18, 7.17], [-13.95, 6.23, 7.18], [0.07, 3.35, 8.17], [-11.99, 7.07, 8.17], [-0.0, 0.01, 8.07], [-9.92, 6.18, 9.02], [-2.0, 4.22, 9.01], [-12.46, 6.81, 10.5], [0.54, 3.59, 10.5], [-1.54, 4.46, 11.36], [-10.38, 5.93, 11.36], [1.49, 2.6, 11.44], [-12.47, 8.79, 12.38], [0.55, 1.6, 12.38], [-0.94, 4.2, 13.7], [-10.98, 6.19, 13.7], [-11.91, 8.5, 14.66], [0.0, 1.89, 14.66], [-11.91, 5.2, 14.66], [-12.85, 6.19, 15.61], [0.94, 4.2, 15.61], [-0.55, 1.6, 16.93], [-11.36, 8.79, 16.93], [1.49, 4.49, 17.89], [-13.4, 5.9, 17.89], [-1.49, 2.6, 17.89], [-0.55, 3.59, 18.84], [-11.36, 6.8, 18.84], [2.04, 4.2, 20.16], [-13.96, 6.19, 20.16], [-0.0, 3.3, 21.12], [-11.91, 7.09, 21.12], [0.0, 0.0, 21.12], [-9.87, 6.19, 22.08], [-2.04, 4.2, 22.08], [-12.47, 6.8, 23.39], [0.55, 3.59, 23.39], [-1.45, 4.52, 24.39], [-10.42, 5.95, 24.33], [1.46, 2.56, 24.35], [-12.48, 8.69, 25.33], [0.52, 1.52, 25.23], [-0.28, 3.86, 26.51], [-10.85, 5.99, 26.6], [-11.92, 8.42, 27.75], [-0.07, 1.71, 27.63], [-11.94, 5.13, 27.53], [-12.65, 6.28, 28.5], [1.43, 5.04, 28.32], [-3.92, 4.18, 7.17], [-2.04, 6.23, 7.18], [-5.88, 3.35, 8.17], [-3.05, 1.87, 8.17], [-2.98, 5.2, 8.07], [-0.98, 0.99, 9.02], [-7.96, 4.22, 9.01], [-3.52, 1.61, 10.5], [-5.42, 3.59, 10.5], [-7.5, 4.46, 11.36], [-1.44, 0.74, 11.36], [-4.47, 2.6, 11.44], [-3.53, 3.59, 12.38], [-2.43, 6.8, 12.38], [-6.89, 4.2, 13.7], [-2.04, 0.99, 13.7], [-2.98, 3.3, 14.66], [-2.98, 7.09, 14.66], [-0.0, 5.2, 14.66], [-0.94, 6.19, 15.61], [-5.02, 4.2, 15.61], [-3.53, 6.8, 16.93], [-2.43, 3.59, 16.93], [-4.47, 4.49, 17.89], [-1.49, 5.9, 17.89], [-4.47, 7.79, 17.89], [-6.51, 3.59, 18.84], [-2.43, 1.6, 18.84], [-3.91, 4.2, 20.16], [-2.04, 6.19, 20.16], [-5.96, 3.3, 21.12], [-2.98, 1.89, 21.12], [-2.98, 5.2, 21.12], [-0.94, 0.99, 22.08], [-8.0, 4.2, 22.08], [-3.53, 1.6, 23.39], [-5.4, 3.59, 23.39], [-7.45, 4.45, 24.32], [-1.53, 0.68, 24.39], [-4.44, 2.64, 24.35], [-3.49, 3.68, 25.23], [-2.4, 6.9, 25.34], [-7.02, 4.35, 26.6], [-2.68, 1.35, 26.49], [-2.87, 3.52, 27.64], [-2.99, 7.14, 27.77], [0.03, 5.2, 27.43], [-1.34, 5.37, 28.37], [-5.19, 4.14, 28.49], [-5.98, 3.73, 53.31], [-2.36, 6.85, 51.5], [-3.26, 2.2, 49.67], [-5.95, 3.75, 46.93], [-3.87, 4.29, 45.1], [-3.27, 2.2, 43.29], [-5.97, 3.75, 40.46], [-2.36, 6.87, 38.65], [-3.26, 2.2, 36.83], [-5.81, 3.91, 34.07], [-3.58, 4.4, 32.25], [-3.44, 2.28, 30.45], [-11.34, 6.84, 53.31], [-10.7, 4.77, 51.5], [-8.63, 5.31, 49.67], [-11.31, 6.87, 46.93], [-9.23, 7.4, 45.1], [-8.63, 5.32, 43.29], [-11.33, 6.87, 40.46], [-10.7, 4.79, 38.65], [-8.63, 5.31, 36.83], [-11.27, 6.71, 34.09], [-9.08, 7.53, 32.24], [-9.13, 5.24, 30.47], [-7.17, 7.88, 53.31], [-6.53, 5.81, 51.5], [-4.46, 6.35, 49.67], [-7.14, 7.91, 46.93], [-8.04, 3.25, 45.1], [-4.46, 6.36, 43.29], [-7.16, 7.91, 40.46], [-6.53, 5.83, 38.65], [-4.46, 6.35, 36.83], [-7.04, 7.89, 34.0], [-7.8, 3.51, 32.24], [-4.33, 6.53, 30.51], [-1.81, 4.77, 53.31], [-1.17, 2.69, 51.5], [0.91, 3.24, 49.67], [-1.78, 4.79, 46.93], [0.3, 5.33, 45.1], [0.9, 3.24, 43.29], [-1.8, 4.79, 40.46], [-1.17, 2.72, 38.65], [0.91, 3.24, 36.83], [-1.64, 4.92, 34.1], [0.49, 5.35, 32.1], [0.38, 2.95, 30.53], [-0.61, 0.61, 53.31], [-11.89, 8.93, 51.5], [-9.82, 9.47, 49.67], [-0.58, 0.63, 46.93], [-13.4, 6.37, 45.1], [-9.82, 9.48, 43.29], [-0.6, 0.63, 40.46], [-11.89, 8.95, 38.65], [-9.82, 9.47, 36.83], [-0.61, 0.58, 34.07], [-13.25, 6.35, 32.27], [-10.65, 9.16, 30.63]], "relaxed_positions_A": [[-9.88, 4.18, 7.17], [-8.0, 6.23, 7.18], [-8.86, 8.54, 8.17], [-6.03, 7.07, 8.17], [-8.94, 5.2, 8.07], [-3.96, 6.18, 9.02], [-10.94, 9.42, 9.01], [-6.5, 6.81, 10.5], [-8.39, 8.78, 10.5], [-10.48, 9.66, 11.36], [-4.42, 5.93, 11.36], [-7.45, 7.79, 11.44], [-9.49, 3.59, 12.38], [-8.38, 6.8, 12.38], [-9.87, 9.4, 13.7], [-5.02, 6.19, 13.7], [-8.94, 3.3, 14.66], [-8.94, 7.09, 14.66], [-5.96, 5.2, 14.66], [-6.89, 6.19, 15.61], [-10.98, 4.2, 15.61], [-9.49, 6.8, 16.93], [-8.38, 3.59, 16.93], [-10.43, 4.49, 17.89], [-7.45, 5.9, 17.89], [-10.43, 7.79, 17.89], [-9.49, 8.79, 18.84], [-5.4, 6.8, 18.84], [-9.87, 4.2, 20.16], [-8.0, 6.19, 20.16], [-8.94, 8.5, 21.12], [-5.96, 7.09, 21.12], [-8.94, 5.2, 21.12], [-3.91, 6.19, 22.08], [-10.98, 9.4, 22.08], [-6.51, 6.8, 23.39], [-8.38, 8.79, 23.39], [-10.46, 9.61, 24.33], [-4.42, 5.98, 24.32], [-7.44, 7.79, 24.34], [-9.47, 3.56, 25.29], [-8.39, 6.84, 25.31], [-10.13, 9.56, 26.64], [-4.82, 6.05, 26.61], [-8.87, 3.41, 27.64], [-9.03, 6.94, 27.67], [-5.95, 5.25, 27.51], [-6.79, 6.42, 28.32], [-11.12, 3.93, 28.33], [2.04, 4.18, 7.17], [-13.95, 6.23, 7.18], [0.07, 3.35, 8.17], [-11.99, 7.07, 8.17], [-0.0, 0.01, 8.07], [-9.92, 6.18, 9.02], [-2.0, 4.22, 9.01], [-12.46, 6.81, 10.5], [0.54, 3.59, 10.5], [-1.54, 4.46, 11.36], [-10.38, 5.93, 11.36], [1.49, 2.6, 11.44], [-12.47, 8.79, 12.38], [0.55, 1.6, 12.38], [-0.94, 4.2, 13.7], [-10.98, 6.19, 13.7], [-11.91, 8.5, 14.66], [0.0, 1.89, 14.66], [-11.91, 5.2, 14.66], [-12.85, 6.19, 15.61], [0.94, 4.2, 15.61], [-0.55, 1.6, 16.93], [-11.36, 8.79, 16.93], [1.49, 4.49, 17.89], [-13.4, 5.9, 17.89], [-1.49, 2.6, 17.89], [-0.55, 3.59, 18.84], [-11.36, 6.8, 18.84], [2.04, 4.2, 20.16], [-13.96, 6.19, 20.16], [0.0, 3.3, 21.12], [-11.91, 7.09, 21.12], [0.0, 0.0, 21.12], [-9.87, 6.19, 22.08], [-2.04, 4.2, 22.08], [-12.47, 6.8, 23.39], [0.55, 3.59, 23.39], [-1.45, 4.53, 24.38], [-10.41, 5.91, 24.31], [1.46, 2.57, 24.34], [-12.49, 8.7, 25.34], [0.52, 1.53, 25.23], [-0.29, 3.87, 26.51], [-10.87, 6.0, 26.6], [-11.95, 8.41, 27.72], [-0.05, 1.68, 27.59], [-11.93, 5.13, 27.53], [-12.66, 6.27, 28.5], [1.43, 5.04, 28.31], [-3.92, 4.18, 7.17], [-2.04, 6.23, 7.18], [-5.88, 3.35, 8.17], [-3.05, 1.87, 8.17], [-2.98, 5.2, 8.07], [-0.98, 0.99, 9.02], [-7.96, 4.22, 9.01], [-3.52, 1.61, 10.5], [-5.42, 3.59, 10.5], [-7.5, 4.46, 11.36], [-1.44, 0.74, 11.36], [-4.47, 2.6, 11.44], [-3.53, 3.59, 12.38], [-2.43, 6.8, 12.38], [-6.89, 4.2, 13.7], [-2.04, 0.99, 13.7], [-2.98, 3.3, 14.66], [-2.98, 7.09, 14.66], [0.0, 5.2, 14.66], [-0.94, 6.19, 15.61], [-5.02, 4.2, 15.61], [-3.53, 6.8, 16.93], [-2.43, 3.59, 16.93], [-4.47, 4.49, 17.89], [-1.49, 5.9, 17.89], [-4.47, 7.79, 17.89], [-6.51, 3.59, 18.84], [-2.43, 1.6, 18.84], [-3.91, 4.2, 20.16], [-2.04, 6.19, 20.16], [-5.96, 3.3, 21.12], [-2.98, 1.89, 21.12], [-2.98, 5.2, 21.12], [-0.94, 0.99, 22.08], [-8.0, 4.2, 22.08], [-3.53, 1.6, 23.39], [-5.4, 3.59, 23.39], [-7.46, 4.48, 24.32], [-1.52, 0.67, 24.37], [-4.44, 2.63, 24.35], [-3.49, 3.68, 25.23], [-2.39, 6.89, 25.35], [-7.01, 4.34, 26.61], [-2.66, 1.35, 26.49], [-2.88, 3.56, 27.58], [-2.96, 7.14, 27.73], [0.03, 5.21, 27.42], [-1.33, 5.4, 28.36], [-5.17, 4.15, 28.48], [-5.98, 3.73, 53.35], [-2.36, 6.85, 51.54], [-3.27, 2.2, 49.72], [-5.95, 3.75, 46.97], [-3.87, 4.29, 45.15], [-3.27, 2.21, 43.34], [-5.97, 3.75, 40.5], [-2.36, 6.87, 38.69], [-3.27, 2.2, 36.87], [-5.82, 3.9, 34.07], [-3.62, 4.41, 32.25], [-3.4, 2.3, 30.45], [-11.34, 6.85, 53.35], [-10.7, 4.77, 51.54], [-8.63, 5.32, 49.72], [-11.31, 6.87, 46.97], [-9.23, 7.41, 45.15], [-8.63, 5.32, 43.34], [-11.33, 6.87, 40.5], [-10.7, 4.8, 38.69], [-8.63, 5.32, 36.87], [-11.28, 6.72, 34.07], [-9.1, 7.51, 32.23], [-9.1, 5.25, 30.45], [-7.17, 7.88, 53.35], [-6.53, 5.81, 51.54], [-4.46, 6.36, 49.72], [-7.14, 7.91, 46.97], [-8.04, 3.25, 45.15], [-4.46, 6.36, 43.34], [-7.16, 7.91, 40.5], [-6.53, 5.83, 38.69], [-4.46, 6.35, 36.87], [-7.05, 7.89, 33.98], [-7.82, 3.51, 32.23], [-4.3, 6.55, 30.5], [-1.81, 4.77, 53.35], [-1.17, 2.69, 51.54], [0.9, 3.24, 49.72], [-1.78, 4.79, 46.97], [0.3, 5.33, 45.15], [0.9, 3.24, 43.34], [-1.8, 4.79, 40.5], [-1.17, 2.72, 38.69], [0.9, 3.24, 36.87], [-1.65, 4.91, 34.09], [0.44, 5.34, 32.08], [0.43, 2.97, 30.52], [-0.62, 0.61, 53.35], [-11.89, 8.93, 51.54], [-9.82, 9.47, 49.72], [-0.59, 0.64, 46.97], [-13.4, 6.37, 45.15], [-9.83, 9.48, 43.34], [-0.61, 0.63, 40.5], [-11.89, 8.95, 38.69], [-9.82, 9.47, 36.87], [-0.64, 0.58, 34.06], [-13.29, 6.32, 32.28], [-10.63, 9.18, 30.63]], "largest_force_eV_per_A": 0.063}, "run_times": ["structure search with the learned potential PET-MAD and D3 (207 atoms): 701 s on 16 vCPUs (AMD EPYC).", "r²SCAN+rVV10 potentials and edges of a bulk crystal in our DFT code, 2 runs (6 to 14 atoms): 5 to 7 s each on 16 vCPUs (AMD EPYC).", "HSE06 band edges of a bulk crystal in our DFT code, 2 runs (6 to 14 atoms): 13 to 20 s each on 16 vCPUs (AMD EPYC).", "r²SCAN+rVV10 relaxation of a slab in our DFT code, 3 runs (60 to 207 atoms): 58 to 1,024 s each on 16 vCPUs (AMD EPYC).", "r²SCAN+rVV10 single point of a slab in our DFT code, 3 runs (60 to 207 atoms): 76 to 625 s each on 16 vCPUs (AMD EPYC, Intel Xeon)."]}